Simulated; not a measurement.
{"property": "nucleation of a metal on a surface: a small cluster, flat against heaped", "metal": "Sb", "atoms": 2, "substrate": "bare β-Mo₂N(001)", "series": ["Sb clusters on bare β-Mo₂N(001), by the number of atoms", "Clusters of 2 atoms on bare β-Mo₂N(001), by the metal", "Clusters of 2 Sb atoms, by the substrate"], "slab": "The slab was cut from the bulk crystal, with 4 atomic layers. The lowest 2 are held at the bulk's places. Its cell has 96 atoms. In r²SCAN+rVV10 this slab is slightly lower with weak magnetic moments, which may be an artefact of the functional.", "method": "Plane-wave PAW DFT, with a dipole correction, a 3×3 k-mesh and 0.15 eV of Gaussian smearing, from which the energies are extrapolated to none. PBEsol (cutoff 510 eV) chose the structures. r²SCAN+rVV10 (510 eV) and RPBE (510 eV) relaxed those again wherever they give a value, with no wider search. All are on r²SCAN+rVV10's lattice. In the DFT code each final energy had a search for lower electronic states with collinear spins, which doesn't try every magnetic order. There is no spin–orbit, zero-point or thermal term, and no vibrations were calculated. The free atom is in each method's lowest state, which needn't be the real atom's.", "search": "The learned potentials PET-MAD-S v1.6.0 and PET-OMat-S v1.0.0 (with D3) and a third one relaxed 350 random, grown and altered starts, and any that split or came within 4.3 Å of its periodic image was dropped. PBEsol at 450 eV on a 2×2 k-mesh shifted off Γ began to relax 6 of their low structures, and went on with 3, of which 2 had the full settings. A potential also chose some of the relaxations' steps, but every structure here ends on DFT's own forces (at most 0.06 eV/Å, or 0.08 in the other relaxed methods).", "definitions": "A cluster is heaped if an atom sits on top of others, or stands over 1.2 Å above one and clearly further from the slab, so an upright one counts. Any other is called flat, and can be tilted, puckered or even three-dimensional. Either may be a saddle. One under which a bond of the slab has parted counts apart, as reacted. Reactions, alloying and defects weren't searched for. But for their difference, the energies are of the lower of flat and heaped, and a positive binding is a gain.", "known_errors": "This method missed our own marks against measurements. In r²SCAN+rVV10, dimers' binding on metals had a median error of 47% (0.09 eV; always guessing the measured median gives 34%), too strong in 6 of 14, with the right sign in 10 of 11 changes over 0.1 eV. Lone atoms' binding, nearly all on metals, had a median error of 26% (0.53 eV; always guessing the measured median gives 15%), too strong in 21 of 26, with the right sign in 48 of 62 changes over 0.1 eV. Whether the flat cluster of six is the lower gave the observed wetting in 50 of 59 pairs, and wrongly said 'wets' in 9 and 'does not wet' in 0, while guessing that metals alone are wetted gets 50. No nitride, silica or passivated face was among these. A search of twice the effort from another seed, on 25 random pairs of this sort, ended over 0.1 eV lower for 8 of 129 structures and as much higher for 1 (by at most 1.2 eV, or 11% of that one's binding against free atoms). It found 6 forms that the first hadn't, and missed 3. With a denser mesh (and a metal one layer thicker) or a wider sheet, the binding per atom of 12 clusters of four against free atoms moved by at most 0.09 eV (2%). Heaped less flat moved by at most 0.11 eV (10% of its mean size), but for one case whose new search missed the lowest heap, by 2.0 eV.", "doubts": ["Some of these results are doubtful; see the notes after them."], "energies_eV": {"binding per atom, against lone adatoms": {"PBEsol": -0.86, "r²SCAN+rVV10": -0.88, "RPBE": -0.8}, "binding of the last atom, against a lone adatom": {"PBEsol": -1.71, "r²SCAN+rVV10": -1.77, "RPBE": -1.6}, "binding per atom, against free atoms": {"PBEsol": 4.07, "r²SCAN+rVV10": 3.84, "RPBE": 3.03}}, "agreement_on_the_sign": {"binding per atom, against lone adatoms": "all 3 methods agree"}, "forms_not_found": {"heaped": "Of the heaped structures that PBEsol followed, 1 fell apart."}, "structures_in_PBEsol": {"surface_cell_ang": [[12.01, 0.0], [0.0, 12.01]], "flat": {"shape": "a line", "raised_atoms": 0, "distances_between_neighbours_ang": [3.37], "each_atom's_nearest_in_the_slab_ang": ["N 2.32", "Mo 2.81, Mo 2.83, Mo 2.84, Mo 2.92"], "heights_over_the_clean_slab's_highest_atom_but_H_ang": [1.88, 1.67], "largest_move_of_a_slab_atom_but_H_ang": 0.39, "bader_charge_e": -0.25, "atoms'_Hirshfeld_moments_muB": [0.0, 0.0], "moment_of_the_cell_muB": 0.0, "work_function_eV": 4.16, "binding_within_the_cluster_lifted_off_and_frozen_eV": 1.42, "binding_of_that_frozen_cluster_to_the_slab_eV": 6.72, "distance_to_its_periodic_image_ang": 8.7, "atoms_from_its_middle_ang": ["Sb 0.02 -1.68 0.11", "Sb -0.02 1.68 -0.11"], "nearest_slab_atoms_ang": ["N 0.01 -1.22 -2.17", "Mo 1.58 0.38 -2.01", "Mo -1.46 3.19 -2.02", "Mo -1.47 0.29 -2.12", "Mo 1.48 -2.73 -2.14", "Mo -1.57 -2.81 -2.02", "Mo 1.45 3.24 -2.10"]}}, "lone_adatom": {"binding_against_the_free_atom_eV": {"PBEsol": 4.93, "r²SCAN+rVV10": 4.72, "RPBE": 3.83}, "in_PBEsol": {"each_atom's_nearest_in_the_slab_ang": ["Mo 2.79, Mo 2.79, Mo 2.83, Mo 2.83"], "heights_over_the_clean_slab's_highest_atom_but_H_ang": [1.61], "largest_move_of_a_slab_atom_but_H_ang": 0.08, "bader_charge_e": -0.35, "atoms'_Hirshfeld_moments_muB": [0.0], "moment_of_the_cell_muB": 0.0, "work_function_eV": 4.17}}, "free_atom's_unpaired_electrons": {"PBEsol": 3.0, "r²SCAN+rVV10": 3.0, "RPBE": 3.0}, "clean_slab_in_PBEsol": {"work_function_eV": 3.91}, "notes_on_the_results": {"doubts": ["The clean slab is magnetic in r²SCAN+rVV10, which may be an artefact, and the energies there include whatever of that magnetism the metal quenches."]}, "run_times": ["relaxations with a learned potential, and not DFT, 6 runs (97 to 98 atoms): 1 to 16 s each on one shared H100.", "search for a cluster's structures on the learned potential PET-MAD-S v1.6.0, 2 runs (97 to 98 atoms): 352 to 556 s each on 8 vCPUs (AMD EPYC).", "search for a cluster's structures on the learned potential PET-OMat-S v1.0.0, 2 runs (97 to 98 atoms): 193 to 544 s each on 8 vCPUs (AMD EPYC, Intel Xeon).", "PBEsol points of a first look at a cluster, in the DFT code, 3 runs (97 to 98 atoms): 87 to 230 s each on 8 vCPUs (AMD EPYC 9755, Intel Xeon).", "PBEsol points of a first look at a cluster (first steps chosen on PET-MAD-S v1.6.0, corrected to them), in the DFT code, 3 runs (97 to 98 atoms): 114 to 463 s each on 8 vCPUs (AMD EPYC 9755, Intel Xeon).", "PBEsol points of a first look at a cluster (first steps chosen on PET-OMat-S v1.0.0, corrected to them), in the DFT code, 3 runs (97 to 98 atoms): 104 to 126 s each on 8 vCPUs (AMD EPYC, AMD EPYC 9755).", "PBEsol points that relax a cluster (first steps chosen on PET-OMat-S v1.0.0, corrected to them), in the DFT code, 2 runs (98 atoms): 541 to 674 s each on 8 vCPUs (AMD EPYC, Intel Xeon).", "PBEsol points that relax a cluster (first steps chosen on PET-MAD-S v1.6.0, corrected to them), in the DFT code (98 atoms): 1,692 s on 8 vCPUs (Intel Xeon).", "PBEsol points that relax a cluster, with the search for lower states (first steps chosen on PET-OMat-S v1.0.0, corrected to them), in the DFT code, 2 runs (97 to 98 atoms): 357 to 1,006 s each on 32 vCPUs (AMD EPYC, Intel Xeon).", "PBEsol points that relax a cluster, with the search for lower states (first steps chosen on PET-MAD-S v1.6.0, corrected to them), in the DFT code (98 atoms): 257 s on 32 vCPUs (AMD EPYC).", "r²SCAN+rVV10 points that relax a cluster, with the search for lower states (first steps chosen on PET-OMat-S v1.0.0, corrected to them), in the DFT code, 2 runs (97 to 98 atoms): 1,161 to 1,845 s each on 32 vCPUs (AMD EPYC, Intel Xeon).", "RPBE points that relax a cluster, with the search for lower states (first steps chosen on PET-OMat-S v1.0.0, corrected to them), in the DFT code, 2 runs (97 to 98 atoms): 267 to 611 s each on 32 vCPUs (AMD EPYC).", "PBEsol single points of a cluster lifted off its slab, with the search for lower states, in the DFT code (2 atoms): 61 s on 8 vCPUs (Intel Xeon).", "r²SCAN+rVV10 relaxation of a clean slab (96 atoms): 4,029 s on 16 vCPUs (AMD EPYC).", "PBEsol relaxation of a clean slab, 2 runs (96 atoms): 168 to 531 s each on 16 vCPUs (AMD EPYC).", "test of whether clusters break a slab's bonds, on the learned potential PET-MAD-S v1.6.0 (100 atoms): 145 s on 4 vCPUs (Intel Xeon).", "test of whether clusters break a slab's bonds, on the learned potential PET-OMat-S v1.0.0 (100 atoms): 81 s on 4 vCPUs (Intel Xeon).", "drawing of a cluster's random starts, 14 runs (97 to 102 atoms): 3 to 4 s each on 4 vCPUs (AMD EPYC, Intel Xeon).", "RPBE relaxation of a clean slab, 2 runs (96 atoms): 236 to 641 s each on 16 vCPUs (AMD EPYC).", "PBEsol single point of a clean slab, with the search for lower states, in the DFT code (96 atoms): 425 s on 16 vCPUs (AMD EPYC).", "PBEsol states of a free atom in the DFT code (1 atoms): 46 s on 8 vCPUs (Intel Xeon).", "r²SCAN+rVV10 single point of a clean slab, with the search for lower states, in the DFT code (96 atoms): 1,066 s on 16 vCPUs (AMD EPYC).", "r²SCAN+rVV10 states of a free atom in the DFT code (1 atoms): 122 s on 8 vCPUs (AMD EPYC).", "RPBE single point of a clean slab, with the search for lower states, in the DFT code (96 atoms): 553 s on 16 vCPUs (AMD EPYC).", "RPBE states of a free atom in the DFT code (1 atoms): 24 s on 8 vCPUs (Intel Xeon)."]}